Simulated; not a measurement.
{"series": "Selective deposition: each precursor on a layer of BuCCH [1-hexyne] on bare Ru(0001)", "what_changes": "the precursor", "about": "These values are gathered from the members' own records, and the series may have further members that aren't given here. A pair of members is compared in the methods that have both. The methods disagree on it if two put it in opposite orders, each by more than any stated margin, and it's otherwise too close to tell if one is within that margin. Signs are counted likewise. A percentage is null where the mean size is within the margin. Agreement between methods doesn't show that they're right.", "quantities": [{"quantity": "the whole precursor's adsorption energy on the full layer, in eV", "methods_and_checks": ["Plane-wave PAW DFT on slabs in the DFT code. Learned potentials proposed the structures, r²SCAN+rVV10 converged them, and any other method is a single point on those. Energies have no zero-point terms. Each member has the fastest of its searched reactions, by transition-state theory at 250 °C and 10 Pa, so the sort can change along the series. A product can fall back until its by-product leaves, or until a further step uses it up, which is assumed to take a second. An H atom that splits off an arriving molecule on a metal is assumed not to return. The layer is one packing in a small periodic cell, on an ideal slab, and a missing molecule repeats in every cell. A real layer has a range of gaps, and boundaries and dirt, and can spread aside to make room. A co-reactant can also change it, as by hydrolysing a silane's remaining ligands. So these numbers don't say whether a real film grows. No barrier in a layer has been checked against a measurement. Forty cases on layers were searched again, from another seed and with twice the effort. In r²SCAN+rVV10, 76 bound states moved by 0.06 eV on average (5% of the binding), and three were lower by 0.2 to 0.9 eV. 126 reactions' tops moved by 0.15 eV (13% of their mean distance from the gas's level): 12 were lower by 0.2 to 1.3 eV, and 14 higher by 0.2 to 1.0. So the fastest rate at 250 °C moved over a hundredfold on 17 of 75 faces. Both searches share their potentials and their rules for sites, and can miss the same path. These are calculated steps on ideal slabs, and no forecast of whether or where a film grows, even where the methods agree. A rule that we built on such steps called 22 of 50 published cases of selective deposition rightly (44%), where always saying “no selectivity” gets 25."], "members": [{"member": "Ru(EtCp)₂ [bis(ethylcyclopentadienyl)ruthenium]", "r²SCAN+rVV10": -0.6, "rev-vdW-DF2": -0.53, "optB88-vdW": -0.79}, {"member": "RuO₄ [ruthenium tetroxide]", "note": "It's held by a transfer of charge, with no bond, and so this depends on its coverage.", "r²SCAN+rVV10": -0.82, "rev-vdW-DF2": -0.7, "optB88-vdW": -0.88}]}, {"quantity": "the energy of the fastest reaction's top on the full layer, from the reactants, in eV", "methods_and_checks": ["Plane-wave PAW DFT on slabs in the DFT code. Learned potentials proposed the structures, r²SCAN+rVV10 converged them, and any other method is a single point on those. Energies have no zero-point terms. Each member has the fastest of its searched reactions, by transition-state theory at 250 °C and 10 Pa, so the sort can change along the series. A product can fall back until its by-product leaves, or until a further step uses it up, which is assumed to take a second. An H atom that splits off an arriving molecule on a metal is assumed not to return. The layer is one packing in a small periodic cell, on an ideal slab, and a missing molecule repeats in every cell. A real layer has a range of gaps, and boundaries and dirt, and can spread aside to make room. A co-reactant can also change it, as by hydrolysing a silane's remaining ligands. So these numbers don't say whether a real film grows. No barrier in a layer has been checked against a measurement. Forty cases on layers were searched again, from another seed and with twice the effort. In r²SCAN+rVV10, 76 bound states moved by 0.06 eV on average (5% of the binding), and three were lower by 0.2 to 0.9 eV. 126 reactions' tops moved by 0.15 eV (13% of their mean distance from the gas's level): 12 were lower by 0.2 to 1.3 eV, and 14 higher by 0.2 to 1.0. So the fastest rate at 250 °C moved over a hundredfold on 17 of 75 faces. Both searches share their potentials and their rules for sites, and can miss the same path. These are calculated steps on ideal slabs, and no forecast of whether or where a film grows, even where the methods agree. A rule that we built on such steps called 22 of 50 published cases of selective deposition rightly (44%), where always saying “no selectivity” gets 25."], "members": [{"member": "Ru(EtCp)₂ [bis(ethylcyclopentadienyl)ruthenium]", "note": "Ru(EtCp)₂ → C₁₄H₁₇Ru* + H*, by C–H scission. Its top is a constrained structure, and no saddle.", "r²SCAN+rVV10": 5.06, "rev-vdW-DF2": 5.18, "optB88-vdW": 4.65}, {"member": "RuO₄ [ruthenium tetroxide]", "note": "[C₆H₈]H* + RuO₄ → [C₆H₈]ORuO₂(OH)*, where the inhibitor's group is in square brackets.", "r²SCAN+rVV10": 0.47, "rev-vdW-DF2": 0.51, "optB88-vdW": 0.4}]}, {"quantity": "the whole precursor's adsorption energy on the layer with one molecule missing, in eV", "methods_and_checks": ["Plane-wave PAW DFT on slabs in the DFT code. Learned potentials proposed the structures, r²SCAN+rVV10 converged them, and any other method is a single point on those. Energies have no zero-point terms. Each member has the fastest of its searched reactions, by transition-state theory at 250 °C and 10 Pa, so the sort can change along the series. A product can fall back until its by-product leaves, or until a further step uses it up, which is assumed to take a second. An H atom that splits off an arriving molecule on a metal is assumed not to return. The layer is one packing in a small periodic cell, on an ideal slab, and a missing molecule repeats in every cell. A real layer has a range of gaps, and boundaries and dirt, and can spread aside to make room. A co-reactant can also change it, as by hydrolysing a silane's remaining ligands. So these numbers don't say whether a real film grows. No barrier in a layer has been checked against a measurement. Forty cases on layers were searched again, from another seed and with twice the effort. In r²SCAN+rVV10, 76 bound states moved by 0.06 eV on average (5% of the binding), and three were lower by 0.2 to 0.9 eV. 126 reactions' tops moved by 0.15 eV (13% of their mean distance from the gas's level): 12 were lower by 0.2 to 1.3 eV, and 14 higher by 0.2 to 1.0. So the fastest rate at 250 °C moved over a hundredfold on 17 of 75 faces. Both searches share their potentials and their rules for sites, and can miss the same path. These are calculated steps on ideal slabs, and no forecast of whether or where a film grows, even where the methods agree. A rule that we built on such steps called 22 of 50 published cases of selective deposition rightly (44%), where always saying “no selectivity” gets 25."], "members": [{"member": "Ru(EtCp)₂ [bis(ethylcyclopentadienyl)ruthenium]", "r²SCAN+rVV10": -0.64, "rev-vdW-DF2": -0.55, "optB88-vdW": -0.82}, {"member": "RuO₄ [ruthenium tetroxide]", "note": "It binds more strongly beyond a barrier to its entry. It's held by a transfer of charge, with no bond, and so this depends on its coverage.", "r²SCAN+rVV10": -0.84, "rev-vdW-DF2": -0.7, "optB88-vdW": -0.87}]}, {"quantity": "the energy of the fastest reaction's top on the layer with one molecule missing, from the reactants, in eV", "methods_and_checks": ["Plane-wave PAW DFT on slabs in the DFT code. Learned potentials proposed the structures, r²SCAN+rVV10 converged them, and any other method is a single point on those. Energies have no zero-point terms. Each member has the fastest of its searched reactions, by transition-state theory at 250 °C and 10 Pa, so the sort can change along the series. A product can fall back until its by-product leaves, or until a further step uses it up, which is assumed to take a second. An H atom that splits off an arriving molecule on a metal is assumed not to return. The layer is one packing in a small periodic cell, on an ideal slab, and a missing molecule repeats in every cell. A real layer has a range of gaps, and boundaries and dirt, and can spread aside to make room. A co-reactant can also change it, as by hydrolysing a silane's remaining ligands. So these numbers don't say whether a real film grows. No barrier in a layer has been checked against a measurement. Forty cases on layers were searched again, from another seed and with twice the effort. In r²SCAN+rVV10, 76 bound states moved by 0.06 eV on average (5% of the binding), and three were lower by 0.2 to 0.9 eV. 126 reactions' tops moved by 0.15 eV (13% of their mean distance from the gas's level): 12 were lower by 0.2 to 1.3 eV, and 14 higher by 0.2 to 1.0. So the fastest rate at 250 °C moved over a hundredfold on 17 of 75 faces. Both searches share their potentials and their rules for sites, and can miss the same path. These are calculated steps on ideal slabs, and no forecast of whether or where a film grows, even where the methods agree. A rule that we built on such steps called 22 of 50 published cases of selective deposition rightly (44%), where always saying “no selectivity” gets 25."], "members": [{"member": "Ru(EtCp)₂ [bis(ethylcyclopentadienyl)ruthenium]", "note": "Ru(EtCp)₂ → C₁₄H₁₇Ru* + H*, by C–H scission.", "r²SCAN+rVV10": 2.01, "rev-vdW-DF2": 2.4, "optB88-vdW": 2.09}, {"member": "RuO₄ [ruthenium tetroxide]", "note": "RuO₄ → RuO₄*, between the inhibitors. Its top is a constrained structure, and no saddle.", "r²SCAN+rVV10": -0.65, "rev-vdW-DF2": -0.36, "optB88-vdW": -0.63}]}]}